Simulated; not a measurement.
{"property": "how strain changes a point defect's energies", "host": "fluorite-type CaF2", "formula": "CaF2", "defect": "La on a site of Ca paired with O on a site of F", "symbol": "La_Ca–O_F", "method": "Plane-wave PAW DFT, in a supercell of 120 sites with one k-point away from Γ, Gaussian smearing of 0.01 eV and no symmetry, at 0 K and without vibrations, dispersion or spin–orbit coupling. Each charge starts from its own lowest site, structure and spin, which a search of many sites, rebonded shapes and random moves had found in r²SCAN and HSE06, without strain and with an older build. HSE06 relaxed the atoms to 0.005 eV/Å without strain, and to 0.01 at each strain of the series. DD-r²SCAN and r²SCAN each moved the atoms again, without strain. Each method has its own lattice and elastic constants, and its cutoff's middle is 510 eV in HSE06, 570 eV in DD-r²SCAN and 570 eV in r²SCAN. DD-r²SCAN is a dielectric-dependent global hybrid on r²SCAN, whose 45.6% of exact exchange is the inverse of r²SCAN's optical permittivity. G₀W₀ gives only the slope of the host's gap, on r²SCAN's orbitals and lattice and among 4×4×4 k-points. Each relaxed cell was searched for lower electronic states, with an open shell's net spin held. A strained one starts from the unstrained structure and magnetic order, so another form may come lower under strain. Dipoles come from the stress less the perfect supercell's, averaged over the defect's own symmetry. Charged formation energies have Kumagai and Oba's correction, with r²SCAN's static permittivity and its slope in the strain. Their dipoles take the band edge's own slope, in place of the program's estimated offset.", "known_error": "Against measurements, and as a share of their mean size, HSE06 missed the volumes of 12 dopants in Si, Ge, GaAs and diamond by 20% on average, the pressure shifts of 16 levels in Si, Ge, GaAs and InP by 19%, and the traceless dipoles of 6 defects in Si and diamond by 26%, with every clear sign right. Most of those levels' shifts are largely the band's own. No other host was checked, and so no oxide or nitride.", "definitions": "Strain and stress are positive in tension. The conventional cell's a lies along x and its b in the plane of x and y, and tensors are listed as xx, yy, zz, yz, xz and xy. The elastic dipole is minus the formation energy's slope in the strain, with the atoms' chemical potentials fixed. The relaxation volume is that energy's slope in the pressure, where 1 Å³ is 6.24 meV/GPa. It's the crystal's change of volume at a fixed number of sites. An atom's listed neighbours are only its nearest, and may leave out bonds that are over about a tenth longer. A charged defect's values depend on where its electrons go, and have the Fermi level tied to the valence band's top unless they name the conduction band. Where a strain splits either edge, dipoles and slopes take its mean, while the series takes the highest valence state and the lowest conduction one. Under biaxial strain the crystal is a film on the named plane with a free face, and under uniaxial stress a bar along the named direction with free sides, both by linear elasticity. Planes or directions that are alike in HSE06 are listed apart where another method tells them apart. They may be alike only by chance. Otherwise that method's state has less symmetry, or a slight distortion was averaged away in HSE06, and then which of them is singled out is arbitrary. Slopes are for the printed orientation under each equivalent plane or direction. The series takes at each sign the one that lowers the energy most, as if the defect could turn. Each charge is oriented and turned by itself, so the difference of two charges' printed slopes needn't be a level's.", "notes": ["By the search it can also take the charge -2 and +2, at which it wasn't strained.", "All the methods share a supercell and k-point that needn't have the host's symmetry. Where an unpaired electron has nearly equal orbitals to choose from, that can pick one or turn the dipole."], "host_crystal": {"space_group": "Fm-3m", "a_b_c_Å": {"HSE06": [5.468, 5.468, 5.468], "DD-r²SCAN": [5.404, 5.404, 5.404], "r²SCAN": [5.438, 5.438, 5.438]}, "volume_per_atom_Å3": {"HSE06": 13.62, "DD-r²SCAN": 13.15, "r²SCAN": 13.4}, "bulk_modulus_GPa": {"HSE06": 83, "DD-r²SCAN": 95, "r²SCAN": 89}, "elastic_constants_in_HSE06_GPa": {"C11": 165, "C12": 43, "C44": 32}, "band_gap_eV": {"HSE06": 9.34, "DD-r²SCAN": 12.89, "r²SCAN": 8.03}, "gap_under_pressure_meV_per_GPa": {"HSE06": 76.0, "DD-r²SCAN": 70.9, "r²SCAN": 67.1, "G₀W₀": 65.9}, "dipole_to_add_per_unit_charge_for_the_conduction_band_in_HSE06_eV": [6.3, 6.3, 6.3, 0.0, 0.0, 0.0]}, "states": [{"charge": 1, "net_spin_μB": 1, "structure_in_HSE06": {"point_group_within_0.04_Å": "m", "in_words": "One La has 7 F at 2.37 to 2.40 Å and 1 O at 2.43 Å, and lies on a site of Ca, which in the perfect crystal has 8 neighbours at a mean 2.37 Å. One O has 1 La at 2.43 Å, 3 Ca at 2.43 to 2.46 Å and 6 F at 2.55 to 2.82 Å, and lies on a site of F, which in the perfect crystal has 4 neighbours at a mean 2.37 Å. The largest moments, in μB, are 0.86 on O.", "nearest_atoms_Å": ["O 0.69 -0.70 0.70", "La -0.69 0.70 -0.70", "F 0.67 2.08 -2.07", "F -2.10 -0.70 -2.05", "F -2.10 2.07 -2.08", "F -1.99 -0.71 0.71", "F 0.65 2.11 0.70", "F -2.10 2.05 0.69", "F 0.66 -0.70 -2.11", "Ca 2.04 -2.15 -0.71", "Ca 2.04 0.71 2.16", "Ca -0.70 -2.14 2.14", "F 3.25 -0.69 0.69", "F 0.65 -3.47 0.69", "F 0.64 -0.69 3.48"]}, "Bader_charges_and_volumes_in_HSE06": "La +2.38 e and 17.2 Å³; O -0.82 e and 15.5 Å³; the perfect host's Ca +1.71 e and 11.4 Å³; the perfect host's F -0.86 e and 14.6 Å³", "elastic_dipole_eV": {"HSE06": [3.6, 7.7, 7.7, 0.0, 0.0, 0.0], "DD-r²SCAN": [4.8, 8.9, 8.9, 0.0, 0.0, 0.0], "r²SCAN": [3.9, 8.4, 8.4, 0.2, -0.1, 0.1]}, "relaxation_volume_Å3": {"HSE06": 12.1, "DD-r²SCAN": 12.7, "r²SCAN": 12.3}, "relaxation_volume_with_the_Fermi_level_at_the_conduction_band_Å3": {"HSE06": 24.3, "DD-r²SCAN": 24.1, "r²SCAN": 23.1}, "slopes_of_the_formation_energy": {"meV_per_%_of_biaxial_strain": {"(0 0 1), (0 1 0)": {"HSE06": -73, "DD-r²SCAN": -87, "r²SCAN": -76}, "(1 0 0)": {"HSE06": -135, "DD-r²SCAN": -150, "r²SCAN": -146}}, "meV_per_%_of_strain_under_uniaxial_stress": {"[1 1 0], [1 0 -1]": {"HSE06": -19, "DD-r²SCAN": -24, "r²SCAN": -21}, "[1 -1 0], [1 0 1]": {"HSE06": -18, "DD-r²SCAN": -24, "r²SCAN": -19}, "[0 1 1]": {"HSE06": -35, "DD-r²SCAN": -42, "r²SCAN": -41}, "[0 1 -1]": {"HSE06": -35, "DD-r²SCAN": -41, "r²SCAN": -36}}}}, {"charge": 0, "net_spin_μB": 0, "structure_in_HSE06": {"point_group_within_0.1_Å": "3m", "in_words": "One La has 1 O at 2.18 Å and 7 F at 2.43 to 2.57 Å, and lies 0.16 Å from a site of Ca, which in the perfect crystal has 8 neighbours at a mean 2.37 Å. One O has 1 La at 2.18 Å and 3 Ca at 2.31 Å, and lies on a site of F, which in the perfect crystal has 4 neighbours at a mean 2.37 Å.", "nearest_atoms_Å": ["La -0.63 0.63 -0.63", "O 0.63 -0.63 0.63", "Ca -0.65 -1.99 1.99", "Ca 1.99 -1.99 -0.65", "Ca 1.99 0.65 1.99", "F 0.67 2.22 0.67", "F -2.22 -0.67 0.67", "F 0.67 -0.67 -2.22", "F -2.10 2.10 0.69", "F -2.10 -0.69 -2.09", "F 0.69 2.10 -2.10", "F -2.11 2.11 -2.11"]}, "Bader_charges_and_volumes_in_HSE06": "La +2.31 e and 17.6 Å³; O -1.43 e and 16.7 Å³", "elastic_dipole_eV": {"HSE06": [5.4, 5.4, 5.4, 0.0, 0.0, 0.0], "DD-r²SCAN": [6.5, 6.5, 6.5, 0.0, 0.0, 0.0], "r²SCAN": [6.1, 6.1, 6.1, 0.0, 0.0, 0.0]}, "relaxation_volume_Å3": {"HSE06": 10.4, "DD-r²SCAN": 11.0, "r²SCAN": 10.9}, "slopes_of_the_formation_energy": {"meV_per_%_of_biaxial_strain": {"(0 0 1), (0 1 0), (1 0 0)": {"HSE06": -80, "DD-r²SCAN": -93, "r²SCAN": -87}}, "meV_per_%_of_strain_under_uniaxial_stress": {"[1 1 0], [1 -1 0], [1 0 -1], [0 1 1], [1 0 1], [0 1 -1]": {"HSE06": -21, "DD-r²SCAN": -26, "r²SCAN": -23}}}}], "levels": [{"transition": "(+1/0)", "above_the_valence_band_eV": {"HSE06": 3.02, "DD-r²SCAN": 5.59, "r²SCAN": 1.89}, "growth_of_its_distance_from_the_valence_band_meV_per_GPa": {"HSE06": -11, "DD-r²SCAN": -11, "r²SCAN": -9}, "growth_of_its_distance_from_the_conduction_band_meV_per_GPa": {"HSE06": 87, "DD-r²SCAN": 82, "r²SCAN": 76}}], "agreement_of_the_methods": "Each of the defect's volumes and slopes has 3 methods. Of the 13 that aren't close to zero, they agree on every sign, and their range is a median 16% of the largest size. They agree on the order of the charges' volumes.", "series_in_HSE06": {"hydrostatic_pressure": {"volume_change_%": [-1.5, 0.0, 1.5], "pressure_GPa": [1.3, 0.0, -1.21], "band_gap_eV": [9.437, 9.341, 9.246], "charge_+1": {"change_in_formation_energy_meV": [96, 0, -92], "the_same_at_the_conduction_band_meV": [193, 0, -187], "mean_distance_from_La_to_its_7_nearest_F_Å": [2.385, 2.392, 2.4], "mean_distance_from_O_to_its_1_nearest_La_Å": [2.418, 2.426, 2.435]}, "charge_0": {"change_in_formation_energy_meV": [83, 0, -79], "mean_distance_from_La_to_its_1_nearest_O_Å": [2.171, 2.177, 2.182], "mean_distance_from_O_to_its_1_nearest_La_Å": [2.171, 2.177, 2.182]}, "(+1/0)_above_the_valence_band_eV": [3.007, 3.02, 3.033]}, "biaxial_strain_on_(0 0 1)_unless_another_is_named": {"strain_%": [-2.0, -1.0, 0.0, 1.0, 2.0], "stress_GPa": [-3.94, -1.91, 0.0, 1.8, 3.49], "volume_change_per_unit_strain": 1.48, "band_gap_eV": [9.45, 9.402, 9.341, 9.188, 9.03], "rise_of_the_valence_top_beyond_its_mean_slope_meV": [63, 29, 0, 56, 113], "charge_+1": {"plane": ["(0 0 1)", "(0 0 1)", null, "(1 0 0)", "(1 0 0)"], "change_in_formation_energy_meV": [215, 103, 0, -77, -147], "the_same_at_the_conduction_band_meV": [324, 164, 0, -230, -458], "mean_distance_from_La_to_its_7_nearest_F_Å": [2.377, 2.385, 2.392, 2.4, 2.407], "mean_distance_from_O_to_its_1_nearest_La_Å": [2.408, 2.418, 2.426, 2.435, 2.444]}, "charge_0": {"change_in_formation_energy_meV": [171, 83, 0, -77, -148], "mean_distance_from_La_to_its_1_nearest_O_Å": [2.168, 2.171, 2.177, 2.182, 2.184], "mean_distance_from_O_to_its_1_nearest_La_Å": [2.168, 2.171, 2.177, 2.182, 2.184]}, "(+1/0)_above_the_valence_band_eV": [2.976, 3.0, 3.02, 3.02, 3.019]}, "uniaxial_stress_along_[1 1 0]_unless_another_is_named": {"strain_%": [-1.0, 0.0, 1.0], "stress_GPa": [-0.98, 0.0, 0.94], "volume_change_per_unit_strain": 0.38, "band_gap_eV": [9.358, 9.341, 9.302], "rise_of_the_valence_top_beyond_its_mean_slope_meV": [7, 0, 14], "charge_+1": {"direction": ["[1 -1 0]", null, "[0 1 1]"], "change_in_formation_energy_meV": [25, 0, -21], "the_same_at_the_conduction_band_meV": [43, 0, -59], "mean_distance_from_La_to_its_7_nearest_F_Å": [2.391, 2.392, 2.395], "mean_distance_from_O_to_its_1_nearest_La_Å": [2.42, 2.426, 2.426]}, "charge_0": {"direction": ["[1 -1 0]", null, "[1 1 0]"], "change_in_formation_energy_meV": [22, 0, -20], "mean_distance_from_La_to_its_1_nearest_O_Å": [2.171, 2.177, 2.175], "mean_distance_from_O_to_its_1_nearest_La_Å": [2.171, 2.177, 2.175]}, "(+1/0)_above_the_valence_band_eV": [3.016, 3.02, 3.021]}}, "run_times": ["HSE06 relaxation and search for lower states of the perfect supercell, in the DFT code (120 atoms): 22 s on one H200.", "HSE06 relaxation and search for lower states, in the DFT code, 2 runs (120 atoms): 32 to 37 s each on one H100.", "HSE06 relaxations and searches for lower states under strain of the perfect supercell, in the DFT code, 6 runs (120 atoms): 34 to 62 s each on one H200.", "HSE06 relaxations and searches for lower states under strain, in the DFT code, 2 runs (120 atoms): 142 to 218 s each on one H100.", "DD-r²SCAN relaxation and search for lower states of the perfect supercell, in the DFT code (120 atoms): 37 s on one H200.", "DD-r²SCAN relaxation and search for lower states, in the DFT code, 2 runs (120 atoms): 35 to 58 s each on one H100.", "r²SCAN relaxation and search for lower states of the perfect supercell, in the DFT code (120 atoms): 142 s on 8 vCPUs (AMD EPYC).", "r²SCAN relaxation and search for lower states, in the DFT code, 2 runs (120 atoms): 140 to 324 s each on 8 vCPUs (AMD EPYC 9755)."]}